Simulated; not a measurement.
{"series": "Pairs of N on a site of Si with a defect on a site of Si in silicon, at the charge -1", "what_changes": "the partner", "about": "These values are gathered from the members' own records, and the series may have further members that aren't given here. A pair of members is compared in the methods that have both. The methods disagree on it if two put it in opposite orders, each by more than any stated margin, and it's otherwise too close to tell if one is within that margin. Signs are counted likewise. A percentage is null where the mean size is within the margin. Agreement between methods doesn't show that they're right.", "quantities": [{"quantity": "the relaxation volume with the Fermi level tied to the valence band's edge, in Å³", "methods_and_checks": ["Plane-wave PAW DFT, from supercells' stresses, with each method on its own lattice. Against measurements, and as a share of their mean size, HSE06 missed the volumes of 12 dopants in Si, Ge, GaAs and diamond by 20% on average, the pressure shifts of 16 levels in Si, Ge, GaAs and InP by 19%, and the traceless dipoles of 6 defects in Si and diamond by 26%, with every clear sign right. Most of those levels' shifts are largely the band's own. No other host was checked, and so no oxide or nitride."], "members": [{"member": "Al on a site of Si", "HSE06": -14.4, "DD-r²SCAN": -14.0, "r²SCAN": -14.3}, {"member": "Au on a site of Si", "HSE06": -17.9, "DD-r²SCAN": -17.8, "r²SCAN": -17.9}, {"member": "B on a site of Si", "HSE06": -31.2, "DD-r²SCAN": -30.9, "r²SCAN": -31.1}, {"member": "C on a site of Si", "HSE06": -37.9, "DD-r²SCAN": -37.7, "r²SCAN": -37.7}, {"member": "Ge on a site of Si", "HSE06": -20.1, "DD-r²SCAN": -19.7, "r²SCAN": -19.7}, {"member": "Sn on a site of Si", "HSE06": -13.5, "DD-r²SCAN": -12.9, "r²SCAN": -12.9}, {"member": "Zn on a site of Si", "HSE06": -19.7, "DD-r²SCAN": -19.6, "r²SCAN": -19.6}, {"member": "a vacancy of Si", "HSE06": -41.3, "DD-r²SCAN": -40.1, "r²SCAN": -39.8}], "agreement": {"margin": 0.7, "all methods": {"on_each_member's_sign": {"agree": 8, "disagree": 0}, "on_each_pair's_order": {"agree": 27, "disagree": 0, "too_close_to_tell": 1}}, "DD-r²SCAN against HSE06": {"on_each_member's_sign": {"agree": 8, "disagree": 0}, "on_each_pair's_order": {"agree": 27, "disagree": 0, "too_close_to_tell": 1}, "mean_difference": 0.412, "mean_absolute_difference_as_percent_of_the_mean_size": 1.7, "mean_absolute_difference_in_changes_between_members_as_percent_of_their_mean_size": 3.1}, "r²SCAN against HSE06": {"on_each_member's_sign": {"agree": 8, "disagree": 0}, "on_each_pair's_order": {"agree": 27, "disagree": 0, "too_close_to_tell": 1}, "mean_difference": 0.375, "mean_absolute_difference_as_percent_of_the_mean_size": 1.5, "mean_absolute_difference_in_changes_between_members_as_percent_of_their_mean_size": 4.0}}}]}